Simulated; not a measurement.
{"formula": "Lu3Y13O24", "space_group": "C2", "property": "band gap", "method": {"name": "HSE06, without phonons or spin–orbit coupling, but for the values that name the coupling", "program": "dft"}, "notes": ["HSE06's band edges were sought on its k-mesh, at points where the ground state's bands lie at or near their edges, and where its own levels pointed to a narrower gap. So a place that symmetry doesn't fix is usually taken from those bands, and is only rough.", "The change that spin–orbit coupling makes to the gap is from HSE06 made self-consistent with it.", "Coordinates of k are in the reciprocal axes of the conventional cell."], "values": {"band_gap_eV": 5.59, "gap_type": "indirect, but nearly direct", "valence_top_at": "near k = (0.37, 0, 0)", "conduction_bottom_at": "Γ", "least_direct_gap_eV": 5.62, "least_direct_gap_at": "Γ", "band_gap_with_spin_orbit_eV": 5.57, "gap_type_with_spin_orbit": "indirect", "least_direct_gap_with_spin_orbit_eV": 5.61}, "structure": {"cell": {"a": 14.93, "b": 10.558, "c": 10.562, "beta": 134.95}, "sites": [["Lu", "2a", 0, 0, 0], ["Lu", "4c", 0.2496, 0.0335, 0.5321], ["Y", "2a", 0, 0.502, 0], ["Y", "2b", 0, 0.0647, 0.5], ["Y", "2b", 0, 0.5656, 0.5], ["Y", "4c", 0.0315, 0.2825, 0.7822], ["Y", "4c", 0.033, 0.7838, 0.2826], ["Y", "4c", 0.2493, 0.0328, 0.0323], ["Y", "4c", 0.2483, 0.2821, 0.2506], ["Y", "4c", 0.2503, 0.784, 0.2519], ["O", "4c", 0.1067, 0.1515, 0.0104], ["O", "4c", 0.1088, 0.4128, 0.7073], ["O", "4c", 0.1105, 0.6533, 0.2095], ["O", "4c", 0.1107, 0.9132, 0.5118], ["O", "4c", 0.1187, 0.8817, 0.9805], ["O", "4c", 0.1209, 0.6857, 0.7612], ["O", "4c", 0.1217, 0.1824, 0.4787], ["O", "4c", 0.1215, 0.3848, 0.2653], ["O", "4c", 0.1516, 0.1425, 0.7814], ["O", "4c", 0.151, 0.9285, 0.2814], ["O", "4c", 0.1516, 0.4231, 0.0222], ["O", "4c", 0.1528, 0.6403, 0.5207]], "relaxed_in": "r²SCAN", "starting_structure": "a guess, made by putting other elements into another crystal's structure, and relaxing or resizing it with learned potentials"}, "ground_state": {"method": "r²SCAN", "program": "dft", "energy_above_hull_meV_per_atom": 2, "band_gap_eV": 4.51, "magnetic_order": "none"}, "notes_on_the_results": {"notes": ["At their nearest, the two edges' k-points lie 0.22 Å⁻¹ apart."], "on_the_method": {"known_error": "In our tests on crystals other than halides to which it gave 4 to 6 eV, HSE06 missed 14 measured band gaps by 0.4 eV on average, nearly always too narrow, and 28 edges of absorption by as much, either way."}}, "run_times": {"this_property": ["HSE06 single point with band energies (40 atoms, 2×2×2 k-mesh, bands at 2 k-points): 72 s on 16 vCPUs (AMD EPYC).", "r²SCAN+SOC single point with band energies (40 atoms, 16 k-points, with a search for the band edges over many further k-points): 1.8 min on 16 vCPUs (AMD EPYC).", "HSE06+SOC single point with band energies (40 atoms, 2×2×2 k-mesh, bands at 2 k-points): 29 min on 8 vCPUs (AMD EPYC).", "Together these used 4.7 vCPU-hours."]}}